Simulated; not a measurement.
{"series": "Core-level shifts of the host's atoms around an interstitial guest in bixbyite Sc₂O₃", "what_changes": "the guest and the charge, and with them at times the shape or the kind of site", "about": "These values are gathered from the members' own records, and the series may have further members that aren't given here. A pair of members is compared in the methods that have both. The methods disagree on it if two put it in opposite orders, each by more than any stated margin, and it's otherwise too close to tell if one is within that margin. Signs are counted likewise. A percentage is null where the mean size is within the margin. Agreement between methods doesn't show that they're right.", "quantities": [{"quantity": "the Sc 2p shift of the defect's own Sc, or else of the one whose bonds it changes most, or if our count of bonds finds none, of the one within 5.5 Å that has the largest initial-state shift, against its own site in the perfect crystal (or, if it's on none, the mean of the sites), in eV", "methods_and_checks": ["Each is a ΔSCF shift in VASP, with a whole core hole, on r²SCAN's structure in a cell of 160 sites, and is positive for a higher binding energy. A small v is a vacancy. This method missed its lab check: r²SCAN's shifts of hosts' atoms were a mean 56% off those measured for the same bonds at surfaces, at interfaces and in films, mostly too large at charged defects and too small at neutral ones, and its shifts of guests were 89% off. That of Si–H in silicon had the wrong sign, and no metal's line was checked."], "members": [{"member": "H_i(+1)", "note": "The Sc is on or near a site of its own, 2.1 Å from the nearest part of the defect, and has 6 O at 2.06 to 2.20 Å and 1 H at 2.15 Å.", "r²SCAN": 0.25, "HSE06": 0.28, "PBEsol": 0.23}, {"member": "H_i(-1)", "note": "The Sc is on or near a site of its own, 2.1 Å from the nearest part of the defect, and has 6 O at 2.07 to 2.26 Å and 1 H at 2.10 Å.", "r²SCAN": -0.39, "HSE06": -0.44, "PBEsol": -0.39}], "agreement": {"margin": 0.1, "all methods": {"on_each_member's_sign": {"agree": 2, "disagree": 0}, "on_each_pair's_order": {"agree": 1, "disagree": 0}}, "HSE06 against r²SCAN": {"on_each_member's_sign": {"agree": 2, "disagree": 0}, "on_each_pair's_order": {"agree": 1, "disagree": 0}, "mean_difference": -0.01, "mean_absolute_difference_as_percent_of_the_mean_size": 12.5, "mean_absolute_difference_in_changes_between_members_as_percent_of_their_mean_size": 12.5}, "PBEsol against r²SCAN": {"on_each_member's_sign": {"agree": 2, "disagree": 0}, "on_each_pair's_order": {"agree": 1, "disagree": 0}, "mean_difference": -0.01, "mean_absolute_difference_as_percent_of_the_mean_size": 3.1, "mean_absolute_difference_in_changes_between_members_as_percent_of_their_mean_size": 3.1}}}, {"quantity": "the O 1s shift of any O that is bonded to H, or else of the defect's own O, or else of the one whose bonds it changes most, or if our count of bonds finds none, of the one within 5.5 Å that has the largest initial-state shift, against its own site in the perfect crystal (or, if it's on none, the mean of the sites), in eV", "methods_and_checks": ["Each is a ΔSCF shift in VASP, with a whole core hole, on r²SCAN's structure in a cell of 160 sites, and is positive for a higher binding energy. A small v is a vacancy. This method missed its lab check: r²SCAN's shifts of hosts' atoms were a mean 56% off those measured for the same bonds at surfaces, at interfaces and in films, mostly too large at charged defects and too small at neutral ones, and its shifts of guests were 89% off. That of Si–H in silicon had the wrong sign, and no metal's line was checked."], "members": [{"member": "H_i(+1)", "note": "The O is on or near a site of its own, 1.0 Å from the nearest part of the defect, and has 1 H at 1.00 Å, 4 Sc at 2.20 to 2.43 Å and 1 O at 2.56 Å.", "r²SCAN": 2.38, "HSE06": 2.45, "PBEsol": 2.18}, {"member": "H_i(-1)", "note": "The O is on or near a site of its own, 2.3 Å from the nearest part of the defect, and has 4 Sc at 2.03 to 2.14 Å. It was chosen for its initial-state shift.", "r²SCAN": -0.36, "HSE06": -0.37, "PBEsol": -0.31}], "agreement": {"margin": 0.1, "all methods": {"on_each_member's_sign": {"agree": 2, "disagree": 0}, "on_each_pair's_order": {"agree": 1, "disagree": 0}}, "HSE06 against r²SCAN": {"on_each_member's_sign": {"agree": 2, "disagree": 0}, "on_each_pair's_order": {"agree": 1, "disagree": 0}, "mean_difference": 0.03, "mean_absolute_difference_as_percent_of_the_mean_size": 2.9, "mean_absolute_difference_in_changes_between_members_as_percent_of_their_mean_size": 2.9}, "PBEsol against r²SCAN": {"on_each_member's_sign": {"agree": 2, "disagree": 0}, "on_each_pair's_order": {"agree": 1, "disagree": 0}, "mean_difference": -0.075, "mean_absolute_difference_as_percent_of_the_mean_size": 9.1, "mean_absolute_difference_in_changes_between_members_as_percent_of_their_mean_size": 9.1}}}]}